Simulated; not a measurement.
{"formula": "Au3In2Bi", "space_group": "Cmcm", "property": "orbital make-up of the electronic states", "method": {"name": "r²SCAN, with Löwdin's projections of the states", "program": "our DFT code", "known_error": "In our tests on 61 crystals, our DFT code and VASP agreed within 0.05 eV on a centre and 1 point on a share nine times in ten, but another choice of orbitals often changes a share by 10 to 60% of itself, and typically moves a centre by 0.1 eV, or by 0.3 for an early metal's d and 0.7 for a metal's p."}, "notes": ["Our DFT code projects the states on free atoms' orbitals, made orthogonal by Löwdin's method, and our own script averages over energy, so counts and shares are approximate.", "A shell's centre is the mean energy of the middle 80% of its filled states, over all its element's atoms, and its marks are the means around their 10% and 90% points. Its count includes its share of the bonds, so a formally empty shell has one too.", "Energies are from the Fermi level, and states are counted down to −12 eV, or −17 for In 5s, In 5p, Bi 6s and Bi 6p. A shell may have gaps between its marks, so its centre is a mean and needn't be a level. Weight in a distant band can pull a mark far out, and the centre too.", "Densities of states are of both spins, and are converged to about 5%, except beside narrow peaks and in dips. Those at the Fermi level are averaged over about 0.1 eV, so beside a steep edge they take in its tail.", "The rest of the states lies in shells that aren't named, such as most elements' outer s, or in no orbital, as between the atoms. Most metals' empty p shells aren't projected on, so their neighbours' counts and shares take in part of that weight.", "These states are calculated without spin–orbit coupling, which would split Au 5d, Bi 6p and In 5p."], "structure": {"cell": {"a": 13.283, "b": 7.593, "c": 5.596}, "sites": [["Au", "4a", 0, 0, 0], ["Au", "8e", 0.3207, 0, 0], ["In", "8g", 0.1629, 0.1704, 0.25], ["Bi", "4c", 0, 0.6626, 0.25]], "relaxed_in": "r²SCAN", "starting_structure": "a guess, made by putting other elements into another crystal's structure, and relaxing or resizing it with learned potentials"}, "values": {"filled_shells": {"Au 5d": {"electrons_per_atom": 9.6, "centre_eV": -4.89, "lower_mark_eV": -6.3, "upper_mark_eV": -3.6}, "In 5s": {"electrons_per_atom": 1.4, "centre_eV": -5.31, "lower_mark_eV": -8.1, "upper_mark_eV": -1.1}, "In 5p": {"electrons_per_atom": 2.0, "centre_eV": -3.44, "lower_mark_eV": -7.4, "upper_mark_eV": -0.5}, "Bi 6s": {"electrons_per_atom": 1.9, "centre_eV": -10.89, "lower_mark_eV": -12.2, "upper_mark_eV": -4.0}, "Bi 6p": {"electrons_per_atom": 3.2, "centre_eV": -3.14, "lower_mark_eV": -6.5, "upper_mark_eV": -0.5}}, "states_at_the_fermi_level_per_eV_per_atom": 0.3, "mean_states_per_eV_per_atom_in_ranges_from_the_fermi_level": {"−1.5 to 0 eV": 0.41, "−0.3 to 0 eV": 0.4, "0 to 0.3 eV": 0.32, "0 to 1.5 eV": 0.34}, "shares_at_the_fermi_level_percent": {"In 5p": 40, "Bi 6p": 23, "Au 5d": 13, "In 5s": 12, "Bi 6s": 2, "the rest": 12}, "states_at_the_fermi_level_per_eV_per_atom_of_its_element": {"Au 5d": 0.077, "In 5s": 0.11, "In 5p": 0.36, "Bi 6s": 0.033, "Bi 6p": 0.41}}, "ground_state": {"method": "r²SCAN", "program": "our DFT code", "energy_above_hull_meV_per_atom": 4, "magnetic_order": "none"}, "notes_on_the_results": {"notes": ["Within 1.5 eV of the Fermi level the density of states, per eV and atom and averaged over about 0.1 eV, is highest (0.47) at −0.30 eV. Within 1.5 eV of the Fermi level it is lowest (0.28) at +1.05 eV."]}, "run_times": {"this_property": ["Our DFT code, r²SCAN single point with density of states (12 atoms, 252 k-points, 1,200-point k-mesh for the density of states): 45 s on 16 vCPUs (AMD EPYC)."]}}